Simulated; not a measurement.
{"formula": "Hg2As2O7", "space_group": "P-1", "property": "orbital make-up of the electronic states", "method": {"name": "r²SCAN, with Löwdin's projections of the states", "program": "our DFT code", "known_error": "In our tests on 61 crystals, our DFT code and VASP agreed within 0.05 eV on a centre and 1 point on a share nine times in ten, but another choice of orbitals often changes a share by 10 to 60% of itself, and typically moves a centre by 0.1 eV, or by 0.3 for an early metal's d and 0.7 for a metal's p."}, "notes": ["Our DFT code projects the states on free atoms' orbitals, made orthogonal by Löwdin's method, and our own script averages over energy, so counts and shares are approximate.", "A shell's centre is the mean energy of the middle 80% of its filled states, over all its element's atoms, and its marks are the means around their 10% and 90% points. Its count includes its share of the bonds, so a formally empty shell has one too.", "What a shell has below the lowest energy that is counted, as in the 2s bands of N, O and F, is left out, so its count can be short.", "Energies are from the valence-band top, and states are counted down to −12 eV, or −17 for Hg 5d and As 4s. A shell may have gaps between its marks, so its centre is a mean and needn't be a level. Weight in a distant band can pull a mark far out, and the centre too.", "The shares of the highest filled and the lowest empty state are means over any states that are degenerate with them. Those within 0.3 eV can differ, since a flatter band nearby can outweigh that state.", "These states are calculated without spin–orbit coupling, which would split Hg 5d.", "The remaining notes are on the crystal's structure and ground state.", "The gap in r²SCAN is typically 20 to 30% too narrow, by our tests."], "caution": "Some of these results are doubtful; see the notes after them.", "structure": {"cell": {"a": 7.06, "b": 6.897, "c": 7.18, "alpha": 80.51, "beta": 66.24, "gamma": 80.71}, "sites": [["Hg", "2i", 0.1154, 0.162, 0.2515], ["Hg", "2i", 0.2862, 0.3452, 0.6486], ["As", "2i", 0.2251, 0.6529, 0.2522], ["As", "2i", 0.3626, 0.8774, 0.8042], ["O", "2i", 0.0562, 0.8403, 0.3636], ["O", "2i", 0.0856, 0.4975, 0.2174], ["O", "2i", 0.2158, 0.7474, 0.753], ["O", "2i", 0.2419, 0.1029, 0.8847], ["O", "2i", 0.3849, 0.5435, 0.3696], ["O", "2i", 0.4084, 0.7505, 0.0219], ["O", "2i", 0.3927, 0.1057, 0.3641]], "relaxed_in": "r²SCAN", "starting_structure": "a guess, made by putting other elements into another crystal's structure, and relaxing or resizing it with learned potentials"}, "values": {"filled_shells": {"Hg 5d": {"electrons_per_atom": 9.9, "centre_eV": -4.78, "lower_mark_eV": -6.1, "upper_mark_eV": -2.4}, "As 4s": {"electrons_per_atom": 0.5, "centre_eV": -9.09, "lower_mark_eV": -10.2, "upper_mark_eV": -5.6}, "As 4p": {"electrons_per_atom": 1.2, "centre_eV": -5.14, "lower_mark_eV": -7.5, "upper_mark_eV": -2.4}, "O 2p": {"electrons_per_atom": 5.0, "centre_eV": -3.0, "lower_mark_eV": -6.8, "upper_mark_eV": -0.9}}, "shares_within_0.3_eV_of_the_valence_band_top_percent": {"O 2p": 76, "Hg 5d": 21, "As 4p": 1, "the rest": 2}, "shares_within_0.3_eV_of_the_conduction_band_bottom_percent": {"O 2p": 20, "As 4s": 12, "Hg 5d": 4, "the rest": 64}, "shares_of_the_highest_filled_state_percent": {"O 2p": 76, "Hg 5d": 21, "As 4p": 1, "the rest": 2}, "shares_of_the_lowest_empty_state_percent": {"O 2p": 18, "As 4s": 12, "Hg 5d": 5, "the rest": 65}}, "ground_state": {"method": "r²SCAN", "program": "our DFT code", "energy_above_hull_meV_per_atom": 27, "magnetic_order": "none"}, "notes_on_the_results": {"notes": ["The rest of the states lies in shells that aren't named, such as most elements' outer s, or in no orbital, as between the atoms. At the conduction-band bottom it is so large that the named shells are a poor description. Most metals' empty p shells aren't projected on, so their neighbours' counts and shares take in part of that weight."]}, "run_times": {"this_property": ["Our DFT code, r²SCAN single point with density of states (22 atoms, 4×4×4 k-mesh, 648-point k-mesh for the density of states): 1.9 min on 16 vCPUs (Intel Xeon)."]}}